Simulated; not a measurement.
{"property": "how strain changes a point defect's energies", "host": "zinc-blende InP", "formula": "InP", "defect": "Be on a site of In paired with a vacancy of P", "symbol": "Be_In–v_P", "method": "Plane-wave PAW DFT, in a supercell of 256 sites with one k-point away from Γ, Gaussian smearing of 0.01 eV and no symmetry, at 0 K and without vibrations, dispersion or spin–orbit coupling. Each charge starts from its own lowest site, structure and spin, which a search of many sites, rebonded shapes and random moves had found in r²SCAN and HSE06, without strain and with an older build. Other low shapes or spins were tried again here, and any that came lower was taken. HSE06 relaxed the atoms to 0.005 eV/Å without strain, and to 0.01 at each strain of the series. DD-r²SCAN and r²SCAN each moved the atoms again, without strain. Each method has its own lattice and elastic constants, and its cutoff's middle is 390 eV in HSE06, 450 eV in DD-r²SCAN and 450 eV in r²SCAN. DD-r²SCAN is a dielectric-dependent global hybrid on r²SCAN, whose 10.3% of exact exchange is the inverse of r²SCAN's optical permittivity. Each relaxed cell was searched for lower electronic states. A strained one starts from the unstrained structure and magnetic order, so another form may come lower under strain. Dipoles come from the stress less the perfect supercell's, averaged over the defect's own symmetry. Charged formation energies have Kumagai and Oba's correction, with r²SCAN's static permittivity and its slope in the strain. Their dipoles take the band edge's own slope, in place of the program's estimated offset.", "known_error": "Against measurements, and as a share of their mean size, HSE06 missed the volumes of 12 dopants in Si, Ge, GaAs and diamond by 20% on average, the pressure shifts of 16 levels in Si, Ge, GaAs and InP by 19%, and the traceless dipoles of 6 defects in Si and diamond by 26%, with every clear sign right. Most of those levels' shifts are largely the band's own. No other host was checked, and so no oxide or nitride.", "definitions": "Strain and stress are positive in tension. The conventional cell's a lies along x and its b in the plane of x and y, and tensors are listed as xx, yy, zz, yz, xz and xy. The elastic dipole is minus the formation energy's slope in the strain, with the atoms' chemical potentials fixed. The relaxation volume is that energy's slope in the pressure, where 1 Å³ is 6.24 meV/GPa. It's the crystal's change of volume at a fixed number of sites. An atom's listed neighbours are only its nearest, and may leave out bonds that are over about a tenth longer. So these volumes and the series leave out the new site that a vacancy's atom may take elsewhere, which its formation volume and enthalpy would include. A charged defect's values depend on where its electrons go, and have the Fermi level tied to the valence band's top unless they name the conduction band. Where a strain splits either edge, dipoles and slopes take its mean, while the series takes the highest valence state and the lowest conduction one. Under biaxial strain the crystal is a film on the named plane with a free face, and under uniaxial stress a bar along the named direction with free sides, both by linear elasticity. Slopes are for the printed orientation under each equivalent plane or direction. The series takes at each sign the one that lowers the energy most, as if the defect could turn. Each charge is oriented and turned by itself, so the difference of two charges' printed slopes needn't be a level's.", "notes": [], "host_crystal": {"space_group": "F-43m", "a_b_c_Å": {"HSE06": [5.902, 5.902, 5.902], "DD-r²SCAN": [5.892, 5.892, 5.892], "r²SCAN": [5.907, 5.907, 5.907]}, "volume_per_atom_Å3": {"HSE06": 25.7, "DD-r²SCAN": 25.57, "r²SCAN": 25.76}, "bulk_modulus_GPa": {"HSE06": 69, "DD-r²SCAN": 71, "r²SCAN": 68}, "elastic_constants_in_HSE06_GPa": {"C11": 100, "C12": 54, "C44": 47}, "band_gap_eV": {"HSE06": 1.36, "DD-r²SCAN": 1.53, "r²SCAN": 1.03}, "gap_under_pressure_meV_per_GPa": {"HSE06": 88.5, "DD-r²SCAN": 87.7, "r²SCAN": 85.5}, "dipole_to_add_per_unit_charge_for_the_conduction_band_in_HSE06_eV": [6.1, 6.1, 6.1, 0.0, 0.0, 0.0]}, "states": [{"charge": 2, "net_spin_μB": 0, "structure_in_HSE06": {"point_group_within_0.04_Å": "3m", "in_words": "One Be has 3 P at 2.16 Å, and lies 0.65 Å from a site of In, which in the perfect crystal has 4 neighbours at a mean 2.56 Å. A site of P, which in the perfect crystal has 4 neighbours at a mean 2.56 Å, is empty, with 3 In at 3.13 Å and 1 Be at 3.21 Å from its middle. The host's other largest moves are In by 0.58 Å, In by 0.58 Å and In by 0.58 Å.", "nearest_atoms_Å": ["Be -0.93 -0.93 0.93", "P -1.90 -1.90 -0.74", "P 0.74 -1.90 1.90", "P -1.90 0.74 1.90", "In 2.73 2.73 0.89", "In -0.89 2.73 -2.73", "In 2.73 -0.89 -2.73"]}, "Bader_charges_and_volumes_in_HSE06": "Be +1.59 e and 3.2 Å³; the perfect host's In +0.99 e and 21.4 Å³; the perfect host's P -0.99 e and 30.0 Å³", "elastic_dipole_eV": {"HSE06": [1.7, 1.7, 1.7, -1.4, -1.4, 1.4], "DD-r²SCAN": [1.6, 1.6, 1.6, -1.3, -1.3, 1.3], "r²SCAN": [1.6, 1.6, 1.6, -1.3, -1.3, 1.3]}, "relaxation_volume_Å3": {"HSE06": 4.0, "DD-r²SCAN": 3.7, "r²SCAN": 3.7}, "relaxation_volume_with_the_Fermi_level_at_the_conduction_band_Å3": {"HSE06": 32.4, "DD-r²SCAN": 31.8, "r²SCAN": 31.1}, "slopes_of_the_formation_energy": {"meV_per_%_of_biaxial_strain": {"(0 0 1), (0 1 0), (1 0 0)": {"HSE06": -16, "DD-r²SCAN": -15, "r²SCAN": -14}}, "meV_per_%_of_strain_under_uniaxial_stress": {"[1 1 0], [1 0 -1], [0 1 -1]": {"HSE06": -22, "DD-r²SCAN": -21, "r²SCAN": -20}, "[1 -1 0], [0 1 1], [1 0 1]": {"HSE06": 6, "DD-r²SCAN": 6, "r²SCAN": 6}}}}, {"charge": 0, "net_spin_μB": 0, "structure_in_HSE06": {"point_group_within_0.04_Å": "m", "in_words": "One Be has 3 P at 2.16 Å, and lies 0.62 Å from a site of In, which in the perfect crystal has 4 neighbours at a mean 2.56 Å. A site of P, which in the perfect crystal has 4 neighbours at a mean 2.56 Å, is empty, with 2 In at 2.14 Å, 1 In at 2.88 Å and 1 Be at 3.18 Å from its middle. The host's other largest moves are In by 0.48 Å, In by 0.48 Å and In by 0.33 Å.", "nearest_atoms_Å": ["Be -0.92 -0.92 0.92", "In -0.20 2.08 -2.32", "In 2.08 -0.20 -2.32", "P -1.91 -1.91 -0.73", "P 0.72 -1.91 1.91", "P -1.91 0.72 1.91", "In 2.60 2.60 0.72"]}, "Bader_charges_and_volumes_in_HSE06": "Be +1.59 e and 3.3 Å³", "elastic_dipole_eV": {"HSE06": [-13.3, -13.3, -10.3, -2.3, -2.3, 6.0], "DD-r²SCAN": [-13.8, -13.8, -10.8, -2.3, -2.3, 5.9], "r²SCAN": [-13.5, -13.5, -10.8, -2.4, -2.4, 5.6]}, "relaxation_volume_Å3": {"HSE06": -28.5, "DD-r²SCAN": -28.8, "r²SCAN": -29.6}, "slopes_of_the_formation_energy": {"meV_per_%_of_biaxial_strain": {"(0 0 1)": {"HSE06": 156, "DD-r²SCAN": 158, "r²SCAN": 152}, "(0 1 0), (1 0 0)": {"HSE06": 93, "DD-r²SCAN": 95, "r²SCAN": 96}}, "meV_per_%_of_strain_under_uniaxial_stress": {"[1 1 0]": {"HSE06": 17, "DD-r²SCAN": 19, "r²SCAN": 19}, "[1 -1 0]": {"HSE06": 138, "DD-r²SCAN": 138, "r²SCAN": 131}, "[1 0 -1], [0 1 -1]": {"HSE06": 23, "DD-r²SCAN": 24, "r²SCAN": 24}, "[0 1 1], [1 0 1]": {"HSE06": 70, "DD-r²SCAN": 70, "r²SCAN": 72}}}}], "levels": [{"transition": "(+2/0)", "above_the_valence_band_eV": {"HSE06": 0.52, "DD-r²SCAN": 0.46, "r²SCAN": 0.21}, "growth_of_its_distance_from_the_valence_band_meV_per_GPa": {"HSE06": -101, "DD-r²SCAN": -101, "r²SCAN": -104}, "growth_of_its_distance_from_the_conduction_band_meV_per_GPa": {"HSE06": 190, "DD-r²SCAN": 189, "r²SCAN": 189}}], "agreement_of_the_methods": "Each of the defect's volumes and slopes has 3 methods. Of the 13 that aren't close to zero, they agree on every sign, and their range is a median 4% of the largest size. They agree on the order of the charges' volumes.", "series_in_HSE06": {"hydrostatic_pressure": {"volume_change_%": [-1.5, 0.0, 1.5], "pressure_GPa": [1.08, 0.0, -1.0], "band_gap_eV": [1.456, 1.364, 1.272], "charge_+2": {"change_in_formation_energy_meV": [21, 0, -30], "the_same_at_the_conduction_band_meV": [204, 0, -215], "mean_distance_from_Be_to_its_3_nearest_P_Å": [2.144, 2.158, 2.172], "mean_distance_from_an_empty_site_of_P_to_its_neighbours_Å": [3.118, 3.151, 3.182]}, "charge_0": {"change_in_formation_energy_meV": [-198, 0, 173], "mean_distance_from_Be_to_its_3_nearest_P_Å": [2.146, 2.159, 2.172], "mean_distance_from_an_empty_site_of_P_to_its_neighbours_Å": [2.534, 2.584, 2.625]}, "(+2/0)_above_the_valence_band_eV": [0.413, 0.523, 0.625]}, "biaxial_strain_on_(0 0 1)_unless_another_is_named": {"strain_%": [-2.0, -1.0, 0.0, 1.0, 2.0], "stress_GPa": [-2.05, -0.99, 0.0, 0.94, 1.82], "volume_change_per_unit_strain": 0.93, "band_gap_eV": [1.398, 1.384, 1.364, 1.24, 1.119], "rise_of_the_valence_top_beyond_its_mean_slope_meV": [75, 36, 0, 66, 127], "what_spin–orbit_coupling_would_add_to_that_rise_meV": [-3, -2, 0, -21, -28], "charge_+2": {"change_in_formation_energy_meV": [140, 78, 0, 107, 187], "the_same_at_the_conduction_band_meV": [208, 117, 0, -142, -304], "mean_distance_from_Be_to_its_3_nearest_P_Å": [2.142, 2.15, 2.158, 2.167, 2.175], "mean_distance_from_an_empty_site_of_P_to_its_neighbours_Å": [3.11, 3.13, 3.151, 3.171, 3.191]}, "charge_0": {"plane": ["(0 0 1)", "(0 0 1)", null, "(0 1 0)", "(0 1 0)"], "change_in_formation_energy_meV": [-355, -167, 0, 84, 152], "mean_distance_from_Be_to_its_3_nearest_P_Å": [2.143, 2.151, 2.159, 2.167, 2.176], "mean_distance_from_an_empty_site_of_P_to_its_neighbours_Å": [2.556, 2.568, 2.584, 2.615, 2.646]}, "(+2/0)_above_the_valence_band_eV": [0.276, 0.401, 0.523, 0.512, 0.505]}, "uniaxial_stress_along_[1 1 0]_unless_another_is_named": {"strain_%": [-1.0, 0.0, 1.0], "stress_GPa": [-0.97, 0.0, 0.94], "volume_change_per_unit_strain": 0.46, "band_gap_eV": [1.339, 1.364, 1.302], "rise_of_the_valence_top_beyond_its_mean_slope_meV": [51, 0, 32], "what_spin–orbit_coupling_would_add_to_that_rise_meV": [-18, 0, -8], "charge_+2": {"direction": ["[1 -1 0]", null, "[1 1 0]"], "change_in_formation_energy_meV": [92, 0, 38], "the_same_at_the_conduction_band_meV": [42, 0, -86], "mean_distance_from_Be_to_its_3_nearest_P_Å": [2.152, 2.158, 2.16], "mean_distance_from_an_empty_site_of_P_to_its_neighbours_Å": [3.141, 3.151, 3.161]}, "charge_0": {"direction": ["[1 -1 0]", null, "[1 1 0]"], "change_in_formation_energy_meV": [-142, 0, 12], "mean_distance_from_Be_to_its_3_nearest_P_Å": [2.153, 2.159, 2.161], "mean_distance_from_an_empty_site_of_P_to_its_neighbours_Å": [2.585, 2.584, 2.598]}, "(+2/0)_above_the_valence_band_eV": [0.406, 0.523, 0.51]}}, "run_times": ["r²SCAN relaxation and search for lower states of the perfect supercell, in the DFT code (256 atoms): 167 s on 32 vCPUs (AMD EPYC).", "r²SCAN relaxation, in the DFT code, 4 runs (255 atoms): 215 to 650 s each on 16 vCPUs (AMD EPYC 9755).", "HSE06 relaxation and search for lower states of the perfect supercell, in the DFT code (256 atoms): 72 s on one H200.", "HSE06 relaxation and search for lower states, in the DFT code, 2 runs (255 atoms): 72 to 73 s each on one H100.", "HSE06 relaxations and searches for lower states under strain of the perfect supercell, in the DFT code, 4 runs (256 atoms): 112 to 225 s each on one H200.", "HSE06 relaxations and searches for lower states under strain, in the DFT code, 2 runs (255 atoms): 538 to 574 s each on one H100.", "HSE06 relaxations and searches for lower states under strain of the perfect supercell, in the DFT code (256 atoms): 220 s on one H100.", "DD-r²SCAN relaxation and search for lower states of the perfect supercell, in the DFT code (256 atoms): 83 s on one H200.", "DD-r²SCAN relaxation and search for lower states, in the DFT code, 2 runs (255 atoms): 95 to 123 s each on one H100.", "r²SCAN relaxation and search for lower states, in the DFT code, 2 runs (255 atoms): 298 to 346 s each on 32 vCPUs (AMD EPYC 9755, Intel Xeon 6975P-C)."]}